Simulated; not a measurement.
{"material": "amorphous Si₇₅Al₂₅ oxide", "family": "silicate, aluminate and oxynitride glasses", "design": {"Al": 25, "Mg": 0, "Sr": 0, "La": 0, "Y": 0, "Sc": 0, "Ta": 0, "Ti": 0, "nitrogen": 0}, "nominal_atomic_percent": {"Si": 26.09, "Al": 8.7, "O": 65.22}, "method": "One small cell of this glass, which a learned potential quenched from the melt. r²SCAN in the DFT code relaxed the atoms without spin, in a cell whose volume the potential had set, and HSE06 was run on the result. A gap lies between a cell's highest filled and lowest empty levels at Γ, so tail and defect states count. The formation energy is from the elements' crystals and O₂ and N₂ molecules, with no correction. The quench is many orders of magnitude faster than any real melt's, and the glass has no hydrogen or pores, so a deposited film may be denser or lighter. This composition may crystallise or unmix when it is really melted.", "check_against_measurements": "None of these values has been checked against measurements.", "atoms_in_the_cell": {"Al": 8, "O": 54, "Si": 21}, "shows_crystalline_order": false, "formation_energy_ev_per_atom": -2.933, "r2scan_gap_ev": 4.729, "hse06_gap_ev": 5.82, "relaxation": {"converged": true, "steps": 6, "energy_change_ev": -0.109, "largest_force_left_ev_per_angstrom": 0.027}, "structure_from_the_learned_potential": {"cubic_cell_side_angstrom": 10.64, "positions_angstrom": {"Al": [[2.011, 6.48, 8.632], [4.11, 5.276, 10.632], [7.686, 2.752, 9.237], [9.394, 0.467, 9.902], [8.003, 6.399, 2.492], [6.284, 5.621, 8.029], [8.97, 3.969, 1.385], [7.246, 5.052, 10.366]], "O": [[3.3, 0.903, 5.599], [9.124, 1.876, 8.99], [1.723, 9.002, 0.249], [6.329, 6.6, 2.796], [4.022, 1.476, 2.798], [8.386, 0.653, 0.714], [6.303, 7.358, 8.022], [5.518, 4.424, 3.889], [10.365, 9.353, 4.445], [8.587, 7.6, 9.078], [1.464, 5.139, 3.731], [5.195, 0.022, 7.152], [1.258, 2.635, 9.265], [3.501, 3.885, 9.907], [8.362, 5.723, 0.878], [3.01, 7.328, 7.474], [7.56, 4.507, 8.68], [8.927, 2.47, 2.743], [1.952, 4.868, 8.064], [4.124, 8.288, 0.903], [2.779, 6.544, 10.313], [4.934, 10.276, 9.828], [7.626, 3.406, 0.323], [6.546, 8.368, 10.582], [9.922, 8.171, 6.828], [8.769, 4.841, 3.091], [8.802, 7.773, 3.078], [0.536, 7.27, 8.921], [1.905, 0.056, 2.266], [5.554, 10.097, 1.813], [7.612, 3.367, 5.046], [5.514, 0.037, 4.423], [4.341, 5.25, 1.676], [10.324, 3.52, 4.798], [2.386, 3.448, 5.511], [1.569, 9.37, 6.484], [3.314, 2.537, 7.701], [10.328, 9.394, 1.781], [0.37, 0.778, 0.232], [5.647, 5.564, 9.816], [6.604, 1.613, 2.577], [1.534, 2.405, 3.4], [2.274, 2.299, 0.999], [7.188, 9.857, 8.575], [8.449, 10.509, 3.21], [6.317, 1.747, 8.859], [5.053, 2.736, 5.724], [3.836, 6.446, 3.926], [6.006, 5.039, 6.45], [2.004, 7.262, 2.221], [1.701, 7.482, 5.002], [10.025, 9.702, 9.124], [10.508, 3.458, 0.78], [3.988, 8.954, 5.542]], "Si": [[9.426, 9.223, 3.106], [0.893, 2.412, 0.155], [5.302, 9.291, 0.451], [1.27, 3.649, 4.382], [5.885, 0.236, 8.6], [8.084, 1.095, 2.212], [2.263, 6.533, 3.652], [0.323, 8.686, 5.737], [6.065, 3.925, 5.314], [4.538, 10.483, 5.697], [2.516, 3.521, 8.712], [8.879, 3.526, 4.074], [9.984, 8.229, 8.521], [0.942, 10.11, 1.118], [5.385, 0.622, 2.921], [2.48, 1.579, 2.412], [7.12, 8.284, 9.036], [2.623, 7.764, 0.79], [3.506, 2.434, 6.122], [2.749, 8.233, 6.217], [5.034, 5.706, 3.038]]}}, "structure_relaxed_by_dft": {"cubic_cell_side_angstrom": 10.64, "positions_angstrom": {"Al": [[1.993, 6.473, 8.648], [4.107, 5.267, 0.022], [7.693, 2.763, 9.228], [9.367, 0.457, 9.887], [7.993, 6.401, 2.477], [6.27, 5.636, 8.034], [8.956, 3.961, 1.37], [7.231, 5.05, 10.371]], "O": [[3.28, 0.899, 5.601], [9.125, 1.884, 9.014], [1.729, 8.991, 0.268], [6.313, 6.616, 2.753], [4.025, 1.503, 2.773], [8.38, 0.625, 0.732], [6.26, 7.377, 8.017], [5.556, 4.434, 3.884], [10.456, 9.309, 4.407], [8.568, 7.602, 9.023], [1.452, 5.166, 3.76], [5.204, 0.052, 7.141], [1.27, 2.656, 9.252], [3.548, 3.877, 9.891], [8.359, 5.729, 0.871], [3.031, 7.326, 7.517], [7.545, 4.526, 8.687], [8.934, 2.436, 2.761], [1.976, 4.871, 8.064], [4.138, 8.263, 0.864], [2.74, 6.515, 10.346], [4.953, 10.286, 9.811], [7.613, 3.41, 0.32], [6.562, 8.38, 10.567], [9.93, 8.167, 6.787], [8.733, 4.809, 3.075], [8.83, 7.743, 3.109], [0.518, 7.268, 8.901], [1.898, 0.079, 2.261], [5.53, 10.1, 1.794], [7.622, 3.377, 5.076], [5.478, 0.026, 4.403], [4.276, 5.25, 1.721], [10.321, 3.527, 4.793], [2.393, 3.461, 5.501], [1.574, 9.359, 6.524], [3.33, 2.547, 7.688], [10.319, 9.388, 1.769], [0.36, 0.766, 0.218], [5.64, 5.601, 9.851], [6.621, 1.584, 2.612], [1.538, 2.443, 3.369], [2.266, 2.298, 0.959], [7.198, 9.88, 8.569], [8.467, 10.471, 3.244], [6.318, 1.772, 8.833], [5.045, 2.711, 5.687], [3.853, 6.437, 3.983], [5.955, 5.017, 6.469], [2.035, 7.287, 2.266], [1.714, 7.492, 5.055], [10.016, 9.708, 9.084], [10.491, 3.437, 0.772], [4.004, 8.96, 5.588]], "Si": [[9.451, 9.193, 3.118], [0.879, 2.403, 0.129], [5.307, 9.29, 0.421], [1.263, 3.659, 4.378], [5.901, 0.261, 8.592], [8.1, 1.055, 2.235], [2.279, 6.549, 3.697], [0.369, 8.651, 5.723], [6.06, 3.917, 5.322], [4.535, 10.498, 5.7], [2.538, 3.521, 8.712], [8.869, 3.51, 4.069], [9.97, 8.226, 8.491], [0.936, 10.114, 1.114], [5.371, 0.619, 2.903], [2.481, 1.598, 2.381], [7.108, 8.303, 9.006], [2.627, 7.755, 0.804], [3.501, 2.432, 6.11], [2.771, 8.261, 6.292], [5.031, 5.713, 3.055]]}}, "run_times": ["a learned potential's quench at 7 K/ps in LAMMPS, 4 melts to a run, 4 runs (397 to 402 atoms): 4,032 to 4,140 s each on 4 vCPUs (AMD EPYC).", "a learned potential's quench of 6 small cells in LAMMPS (78 atoms): 218 s on 4 vCPUs (AMD EPYC).", "r²SCAN relaxation, 6 runs (78 to 83 atoms): 25 to 63 s each on 16 vCPUs (AMD EPYC, Intel Xeon).", "r²SCAN single point, 6 runs (78 to 83 atoms): 6 to 11 s each on 16 vCPUs (AMD EPYC, Intel Xeon).", "HSE06 single point, 6 runs (78 to 83 atoms): 12 to 31 s each on 16 vCPUs (AMD EPYC, Intel Xeon)."]}